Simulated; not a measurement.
{"property": "the binding of an adsorbed atom to a step, and its effect on the step's energy", "crystal": "fcc Ni", "terrace": "(111)", "step": "the A step (close-packed, with a square microfacet)", "guest": "S", "series": ["Adsorbed atoms at the A step (close-packed, with a square microfacet) on Ni(111), by the guest", "S adsorbed at steps, by the surface and its step"], "method": "Plane-wave PAW DFT in VASP 6.6.1, in r²SCAN+rVV10, PBEsol and RPBE, with the datasets S and Ni (made for PBE), a cutoff of 400 eV and 0.3 eV of first-order Methfessel–Paxton smearing, from which the energies are extrapolated to none. In rVV10, b is 11.95. PBEsol relaxed the atoms, keeping their symmetry, until no force passed 0.020 eV/Å, with rough real-space projectors and 8 k-points in the whole zone. Each method's energy is a single point on that structure, stretched to the method's own bulk lattice, on 21 k-points in PBEsol and as dense a mesh in the others. The host began ferromagnetic, with collinear spins. The guest began with no moment. The guest's moment is that within its PAW sphere, and is positive along the magnetisation. There is no spin–orbit, zero-point or thermal term. No reconstruction was tried, though some real faces and edges have one. The slab is a (557) vicinal face of 84 atoms, about 5 layers thick with its lowest 42 atoms held, whose terraces are 12.0 Å wide. It has one guest in each 7.3 Å along the steps. All sites share that cell and k-mesh, and the single points have a dipole correction.", "definitions": "The guest was relaxed from 4 hollow, bridge and top sites in the terrace's middle, and from 6 at the step: the hollows beside its edge or its foot, which is the lower terrace's first bare row, and the edge's bridges and tops. Of those starts, 4 were stopped after at most 15 steps, while still moving and over 0.5 eV above the lowest at the same place. Starts that ended alike are listed once, and one that slid to a repeat of a terrace's site nearer to a step is left out, though it can lie lower. Up to three sites at each place, within 0.15 eV of its lowest, then had each method's single point. No vibrations were calculated, so some sites may be saddles. Sites under the surface, at kinks or in place of a host's atom weren't tried, and may lie lower. The binding is the lowest energy in the terrace's middle less the lowest at the step, so a positive one means that the guest gathers at steps. The ratio of occupancies is the Boltzmann factor of that alone, for dilute guests in equilibrium. The change in the step's energy is for moving one guest from the terraces to each 7.3 Å of step. Distances are PBEsol's, with the edge and the terrace's plane taken at the unrelaxed sites, and neighbours' coordinates are along the step, across it towards the lower terrace, and up from the terrace. A change in the work function is from the clean slab's, is converged only to about 0.04 eV, and is left out where a run's density hadn't settled enough for that.", "known_errors": "This method missed our check against 30 observations of whether a guest gathers at steps, which asked it to beat always guessing steps. The sign of r²SCAN+rVV10's binding was right in 27 of the 29 that it was run on, and PBEsol's and RPBE's in 28 of 30, exactly as many as by that guess. Every wrong sign was that of a binding within about 0.06 eV of zero, and r²SCAN+rVV10's for Fe in Pt compared unlike magnetic states. The test is weak: only two of the observed guests stay on terraces, several were seen as rows and not as single atoms, and it doesn't test the binding's size. Those counts are for our usual k-mesh. On a denser one, r²SCAN+rVV10's binding of S on Cu(100) goes from just under zero to 0.02 eV, which makes that sign wrong too. The cell's size is the largest numerical error that we found. In PBEsol tests of guests on Cu, Mo and Ru, terraces about 1.5 times as wide moved the binding by 0.01 to 0.12 eV, which is 5 to 40% of those over 0.1 eV. From five to seven layers, that of Cu in Mo ranged from 0.30 to 0.35 eV. From five to eight, that of In in Cu fell from 0.13 to 0.09 eV, though on a denser k-mesh only from 0.11 to 0.10. Denser meshes moved four guests' bindings by at most 0.02 eV (17%), but that of S on a thinner slab of Cu(100) from 0.03 to 0.06 eV. For 40 guests on Cu and Ag that we chose for their sensitivity to the mesh, one 1.4 times as dense each way as our usual one moved the bindings by a median of 0.03 eV and by at most 0.05 eV, and those over 0.1 eV by 4 to 30%. On Al, a mesh 1.7 times as dense each way as our usual one moved them by up to 0.05 eV, which took that of Ag from 0.25 to 0.20 eV (20%). Relaxing in each method moved those of In and O on Cu, which have no spin, by under 0.01 eV (5%). In r²SCAN+rVV10 it lowered that of Mo in Cu, whose moment differs between methods, by 0.03 eV (19%). Randomly moved starts found no lower site in four cases.", "binding_to_the_step_eV": {"r²SCAN+rVV10": 0.61, "PBEsol": 0.56, "RPBE": 0.36}, "agreement": "The methods agree on its sign, and their range is 49% of their mean.", "lowest_at_the_step": {"r²SCAN+rVV10": "site 3", "PBEsol": "site 3", "RPBE": "site 3"}, "check_of_the_k_mesh": "On the relaxations' mesh, which is about 1.5 times as coarse each way, PBEsol's binding changes by +17 meV (3%), and its energies relative to the terrace by up to 17 meV. The values' own mesh usually errs by much less.", "log10_of_the_ratio_of_the_best_step_site's_occupancy_to_the_best_terrace_site's": {"25 °C": {"r²SCAN+rVV10": 10.3, "PBEsol": 9.4, "RPBE": 6.1}, "200 °C": {"r²SCAN+rVV10": 6.5, "PBEsol": 6.0, "RPBE": 3.8}, "400 °C": {"r²SCAN+rVV10": 4.6, "PBEsol": 4.2, "RPBE": 2.7}}, "change_in_the_step's_energy_at_this_coverage_meV_per_ang": {"r²SCAN+rVV10": -83, "PBEsol": -76, "RPBE": -48}, "clean_step_energy_from_thicker_slabs_meV_per_ang": {"r²SCAN+rVV10": 192, "PBEsol": 181, "RPBE": 143}, "sites": [{"site": 1, "place": "on the terrace, in an fcc hollow", "nearest_atoms": "3 Ni of the terrace at 2.11 Å", "above_the_terrace's_plane_ang": 1.55, "energy_relative_to_the_lowest_on_the_terrace_eV": {"r²SCAN+rVV10": 0.0, "PBEsol": 0.0, "RPBE": 0.0}, "moment_muB": {"r²SCAN+rVV10": 0.1, "PBEsol": 0.0, "RPBE": 0.1}, "neighbours_from_the_guest_ang": ["Ni -1.27 -0.73 -1.51", "Ni 1.27 -0.73 -1.51", "Ni 0.00 1.46 -1.53", "Ni 0.00 -2.85 -1.56", "Ni -2.47 1.43 -1.59", "Ni 2.47 1.43 -1.59"]}, {"site": 2, "place": "on the terrace, in an hcp hollow", "nearest_atoms": "3 Ni of the terrace at 2.11 Å", "above_the_terrace's_plane_ang": 1.56, "energy_relative_to_the_lowest_on_the_terrace_eV": {"r²SCAN+rVV10": 0.06, "PBEsol": 0.09, "RPBE": 0.08}, "moment_muB": {"r²SCAN+rVV10": 0.1, "PBEsol": 0.0, "RPBE": 0.1}}, {"site": 3, "place": "at the step", "nearest_atoms": "2 Ni of the foot at 2.19 Å, 2 Ni of the edge at 2.22 Å and 1 Ni of the terrace at 2.41 Å", "beyond_the_edge_ang": 1.8, "above_the_edge_ang": -0.24, "energy_relative_to_the_lowest_on_the_terrace_eV": {"r²SCAN+rVV10": -0.61, "PBEsol": -0.56, "RPBE": -0.36}, "moment_muB": {"r²SCAN+rVV10": 0.1, "PBEsol": 0.0, "RPBE": 0.1}, "neighbours_from_the_guest_ang": ["Ni -1.27 -0.35 -1.75", "Ni 1.27 -0.35 -1.75", "Ni -1.23 -1.84 0.17", "Ni 1.23 -1.84 0.17", "Ni 0.00 1.74 -1.67", "Ni 0.00 -2.52 -1.81"]}, {"site": 4, "place": "at the step, in an hcp hollow", "nearest_atoms": "2 Ni of the edge at 2.10 Å and 1 Ni of the terrace at 2.14 Å", "beyond_the_edge_ang": -0.62, "above_the_edge_ang": 1.5, "energy_above_this_place's_lowest_in_the_relaxations_eV": {"PBEsol": 0.47}, "moment_muB": {"PBEsol": 0.0}}, {"site": 5, "place": "at the step, in an fcc hollow", "nearest_atoms": "1 Ni of the edge at 2.10 Å and 2 Ni of the terrace at 2.13 Å", "beyond_the_edge_ang": -1.32, "above_the_edge_ang": 1.51, "energy_above_this_place's_lowest_in_the_relaxations_eV": {"PBEsol": 0.57}, "moment_muB": {"PBEsol": 0.0}}], "clean_slab_in_PBEsol": {"work_function_eV": 5.05, "atom_of_the_terrace": {"neighbours_within_2.9_ang": 9, "filled_d_states'_centre_relative_to_the_Fermi_level_eV": -1.8}, "atom_of_the_foot": {"neighbours_within_2.9_ang": 10, "filled_d_states'_centre_relative_to_the_Fermi_level_eV": -1.86}, "atom_of_the_edge": {"neighbours_within_2.9_ang": 7, "filled_d_states'_centre_relative_to_the_Fermi_level_eV": -1.66}}, "bulk_lattices_ang": {"r²SCAN+rVV10": {"a": 3.47}, "PBEsol": {"a": 3.462}, "RPBE": {"a": 3.554}}, "bulk_moments_muB": {"r²SCAN+rVV10": 0.73, "PBEsol": 0.63, "RPBE": 0.66}, "doubts": ["Some of these results are doubtful; see the notes after them."], "notes_on_the_results": {"doubts": ["The single points leave forces of up to 0.54 eV/Å in r²SCAN+rVV10, so relaxing further in that method would change the energy more than usual."]}, "run_times": ["r²SCAN+rVV10 fit of a bulk lattice, in VASP (1 atoms): 470 s on 16 vCPUs (AMD EPYC).", "PBEsol fit of a bulk lattice, in VASP (1 atoms): 123 s on 16 vCPUs (AMD EPYC).", "RPBE fit of a bulk lattice, in VASP (1 atoms): 62 s on 16 vCPUs (Intel Xeon).", "PBEsol relaxation of a slab, in VASP (28 atoms): 1,641 s on 16 vCPUs (AMD EPYC).", "PBEsol relaxation of a slab, in VASP, 6 runs (85 atoms): 2,993 to 4,777 s each on 32 vCPUs (AMD EPYC).", "PBEsol relaxation of a slab, in VASP, which ended unfinished, 5 runs (85 atoms): 4,391 to 5,707 s each on 32 vCPUs (AMD EPYC).", "PBEsol single point of a slab, in VASP, 4 runs (84 to 85 atoms): 2,443 to 4,536 s each on 32 vCPUs (AMD EPYC, Intel Xeon).", "r²SCAN+rVV10 single point of a slab, in VASP, 3 runs (85 atoms): 7,361 to 8,159 s each on 32 vCPUs (AMD EPYC).", "RPBE single point of a slab, in VASP, 3 runs (85 atoms): 3,069 to 9,764 s each on 32 vCPUs (AMD EPYC)."]}